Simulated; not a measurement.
{"series": "Adsorption of the compounds MCl5 on bare C54-TiSi₂(001)", "what_changes": "the central atom M", "about": "These values are gathered from the members' own records, and the series may have further members that aren't given here. A pair of members is compared in the methods that have both. The methods disagree on it if two put it in opposite orders, each by more than any stated margin, and it's otherwise too close to tell if one is within that margin. Signs are counted likewise. A percentage is null where the mean size is within the margin. Agreement between methods doesn't show that they're right.", "quantities": [{"quantity": "adsorption energy, in eV", "methods_and_checks": ["Plane-wave PAW DFT, with one adsorbate in a periodic slab's cell. A learned potential proposed the poses, r²SCAN+rVV10 relaxed the best, and the other functionals took its lowest structure, which they relaxed again on metals and left as it was elsewhere, so another form may be lower in them. Each value is for the lowest structure found in which the adsorbate stays whole, counted from the clean slab and the free adsorbate, and is negative for binding. A member that reacted in every start, or in effect in its lowest structure, is missing. Reactions weren't searched for and no barrier was calculated, so a member with no remark on a lower product may be only metastable too. Members can also differ in their cell, as each one's coverage shows, and unlike surfaces in their slab's thickness and in how fully they're ended."], "members": [{"member": "NbCl5", "note": "0.6 per nm²; Cl bonded to the surface's Ti at 2.37 Å; counted from a metastable form of the clean slab; its class is unchecked against measurements", "r²SCAN+rVV10": -5.8, "rev-vdW-DF2": -5.5, "optB88-vdW": -5.51}, {"member": "MoCl5", "note": "0.6 per nm²; Cl bonded to the surface's Ti at 2.34 Å; counted from a metastable form of the clean slab; the search also met a lower product of a reaction, at -8.09 eV in r²SCAN+rVV10; its class is unchecked against measurements", "r²SCAN+rVV10": -7.48, "rev-vdW-DF2": -7.06, "optB88-vdW": -7.06}, {"member": "TaCl5", "note": "0.6 per nm²; Ta bonded to the surface's Si at 2.55 Å; counted from a metastable form of the clean slab; the search also met a lower product of a reaction, at -5.79 eV in r²SCAN+rVV10; its class is unchecked against measurements", "r²SCAN+rVV10": -5.1, "rev-vdW-DF2": -4.85, "optB88-vdW": -4.85}, {"member": "WCl5", "note": "0.6 per nm²; Cl bonded to the surface's Ti at 2.35 Å; counted from a metastable form of the clean slab; the search also met a lower product of a reaction, at -7.42 eV in r²SCAN+rVV10; its class is unchecked against measurements", "r²SCAN+rVV10": -6.76, "rev-vdW-DF2": -6.45, "optB88-vdW": -6.43}], "agreement": {"margin": 0.05, "all methods": {"on_each_member's_sign": {"agree": 4, "disagree": 0}, "on_each_pair's_order": {"agree": 6, "disagree": 0}}, "rev-vdW-DF2 against r²SCAN+rVV10": {"on_each_member's_sign": {"agree": 4, "disagree": 0}, "on_each_pair's_order": {"agree": 6, "disagree": 0}, "mean_difference": 0.32, "mean_absolute_difference_as_percent_of_the_mean_size": 5.1, "mean_absolute_difference_in_changes_between_members_as_percent_of_their_mean_size": 6.4}, "optB88-vdW against r²SCAN+rVV10": {"on_each_member's_sign": {"agree": 4, "disagree": 0}, "on_each_pair's_order": {"agree": 6, "disagree": 0}, "mean_difference": 0.323, "mean_absolute_difference_as_percent_of_the_mean_size": 5.1, "mean_absolute_difference_in_changes_between_members_as_percent_of_their_mean_size": 6.8}}}]}